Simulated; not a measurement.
{"material": "Fm-3m TiN(100) on Fm-3m MnO(100)", "family": "metals on semiconductors and insulators", "design": {"substrate": "MnO", "film": "TiN", "fit": 1}, "method": "One abrupt interface between two stoichiometric slabs in vacuum, at 0 K, with the film strained to the substrate. Indices are on the axes of each space group's standard setting. Each crystal was relaxed beforehand in r²SCAN+rVV10 in VASP. The learned potential PET-MAD ranked its faces and endings, and with D3 chose the arrangement, and but for magnetic metals and some other magnets set the film's thinning and inner displacements and each slab's far face, which DFT holds as they are. r²SCAN+rVV10 in our DFT code (PAW, 480 eV, dipole correction) relaxed up to 6 Å on each side of the interface, and the same atoms of each slab alone, for up to three pairs of endings. The values are those of the pair with the highest work of separation less the cost of its two cuts, which is the potential's less what the bare slabs gain in DFT. Band edges are those of the unstrained bulk crystals in HSE06, plus any spin–orbit shift from r²SCAN in VASP, lined up by the atoms' potentials in each slab's middle, and followed to the interface along any field there.", "check_against_measurements": {"summary": "The barriers were compared with published measurements on 249 pairs, whatever face was measured and with a pair's two barriers related by its measured gap, and were 0.45 eV off for electrons and 0.53 for holes (root mean square), with the largest misses on wide gaps. Their differences between two substrates under one metal beat predicting none, though for electrons only narrowly without the gaps of over 5 eV, but those between two metals on one substrate didn't: they were 0.44 eV off against 0.38, though 70% of those measured at 0.2 eV or more had the right sign. The works were compared with those of 62 pairs, mostly from liquid drops on ceramics or glass and then raised by 28% (the median by which the solid metals' calculated surface energies exceed their liquids' measured surface tensions), and were 0.76 J/m² too high on average, most of all on nitrides, SiC and diamond, and their differences were worse than predicting none (1.04 against 0.54 J/m²). The dipole is unchecked. Where two metals' barriers were calculated to differ by 0.65 eV or more, the measured difference was typically a third of that, so a ranking of metals is the calculation's, and may not hold in real contacts. The 25 electron barriers that were calculated at 0.6 eV or less, with 1.5 eV or more for holes, were 0.5 eV too low on average. About a fifth of the library was added after this comparison: most of its magnets, ordered alloys and semimetals, every crystal of over 24 atoms, and those with Pr, Nd or a noble gas. Eleven electron barriers with those metals, seven of them Cr's, were then 0.77 eV off, or 0.43 without Cr on BN, which was 2.2 eV too low. Three more were stopped unfinished.", "properties": {"electron barrier": {"bar": "missed, with an error in a change of substrate of 0.63 eV, against a bar of 0.40 and 1.31 for predicting no change", "least_change_taken_as_resolved": "0.65 eV"}, "hole barrier": {"bar": "missed, with an error in a change of substrate of 0.80 eV, against a bar of 0.40 and 1.71 for predicting no change", "least_change_taken_as_resolved": "0.8 eV"}}, "failed": {"a barrier's change between two metals on one substrate": "an error of 0.44 eV, against a bar of 0.40 and 0.38 for predicting no change", "work of separation": "an error in a change of 1.04 J/m², against a bar of 0.45 and 0.54 for predicting no change"}}, "known_limit": "Against measurements of liquid metals on crystals with a gap, this method's works of separation did worse than predicting no change. They are those of ideal, clean faces, and can be many times the measured ones, above all on diamond, SiC and nitrides. Our DFT code often warns that a k-mesh, which is shifted off Γ, lacks the crystal's symmetry. For 107 bulk crystals with that warning, the HSE06 gaps were within 0.1 eV of VASP's. Its effect on the slabs is untested.", "warnings": ["HSE06 can miss a magnet's gap by over 1 eV. It makes those of iron(III)'s and chromium(III)'s oxides too wide, and those of manganese(II)'s compounds too narrow.", "Nothing tests how far the two crystals would react in time, or whether this interface could be grown. Other faces, endings or oxygen contents can give very different values."], "substrate": {"formula": "MnO", "space_group": "Fm-3m", "lattice_lengths_A": [4.399, 4.399, 4.399], "face": "(100)", "cells_in_the_ending": 1, "outer_planes_before_relaxing": "Mn₂O₂, Mn₂O₂ at 2.2 Å", "on_the_relaxed_bare_face": "each element's outermost atom lies at a depth of 0.0 Å for O and 0.0 Å for Mn", "space_group_note": "The group is that without the spins. The cell was relaxed in a magnetic order of lower symmetry.", "hse06_gap_eV": 3.01, "r2scan_rvv10_gap_without_spin_orbit_coupling_eV": 1.68, "spin_orbit_coupling_included": false, "bare_ionisation_energy_eV": 5.03, "bare_electron_affinity_eV": 2.02}, "film": {"formula": "TiN", "space_group": "Fm-3m", "lattice_lengths_A": [4.233, 4.233, 4.233], "face": "(100)", "cells_in_the_ending": 1, "outer_planes_before_relaxing": "TiN, TiN at 2.1 Å", "on_the_relaxed_bare_face": "each element's outermost atom lies at a depth of 0.0 Å for N and 0.1 Å for Ti", "note": "The lattice lengths are the unstrained crystal's, and the bare levels the strained film's.", "bare_work_function_eV": 2.93}, "fit": "2 cells of TiN(100) on 1 of MnO(100), with [011] along [011], in 19.3 Å² and 60 atoms; the film is strained by +5.0% and +2.9% in the plane and −1.4% along its normal", "values": {"electron_barrier_eV": 0.63, "hole_barrier_eV": 2.38, "work_of_separation_J_per_m2": 2.63, "shortest_distance_across_A": 2.12, "interface_dipole_eV": 0.28}, "standard_errors": {}, "definitions": {"electron_barrier_eV": "The substrate's conduction edge less the Fermi level.", "hole_barrier_eV": "The Fermi level less the substrate's valence edge.", "work_of_separation_J_per_m2": "The energy to part the interface into two relaxed slabs, with the film still strained.", "shortest_distance_across_A": "The shortest distance between an atom of the substrate and one of the film.", "interface_dipole_eV": "How far joining raises the film's levels against the substrate's, from where a common vacuum level puts them."}, "search": ["the learned potential PET-MAD, with D3's dispersion, relaxed 32 placings, and has a work of separation of 2.97 J/m² for this one", "MnO ends, before relaxing and in one cell of its face, in Mn₂O₂, Mn₂O₂ at 2.2 Å", "TiN ends, before relaxing and in one cell of its face, in TiN, TiN at 2.1 Å", "the potential has no spin, and was given Mg in place of Mn", "in the search, magnetic MnO kept its bulk's structure throughout"], "other_endings": [], "bonding": "shortest distance across 2.12 Å (N–Mn, the film's atom first); contacts within 1.17 times their covalent radii and 0.7 Å of both atoms' shortest: N–Mn 10.3 per nm² at 2.12 Å, Ti–O 10.3 per nm² at 2.19 Å", "magnetism": ["bulk MnO is antiferromagnetic, with 4.4 µB on Mn, which came lowest from 3 collinear starts in VASP's r²SCAN before it was relaxed, by 50 meV for each magnetic atom; longer and non-collinear orders weren't tried, and the real crystal's may differ", "in our DFT code's spheres, which differ from VASP's, its magnetic atoms nearest the interface have 4.0 µB on Mn, against 4.1 µB on Mn at the bare face; inside the slab they have 4.2 µB on Mn", "MnO's cells are counted as magnetic ones, and its slab's moments needn't cancel", "with spins started as in the bulk, the joined cell has 0.0 µB, and its parts 0.0"], "moments_of_the_structures_atoms_bohr_magnetons": [4.16, 0.04, -4.16, -0.04, 4.16, -0.01, -4.16, 0.01, 4.16, 0.0, -4.16, -0.0, 4.16, -0.0, -4.16, 0.0, 4.16, 0.0, -4.16, -0.0, 4.16, 0.0, -4.16, -0.0, 4.15, 0.0, -4.15, -0.0, 4.15, -0.0, -4.15, 0.0, 4.02, -0.03, -4.02, 0.03, 0.01, -0.0, 0.0, -0.0, -0.01, 0.0, 0.0, 0.0, 0.04, -0.0, 0.02, -0.02, -0.01, 0.0, -0.0, 0.0, 0.01, -0.0, -0.0, -0.0, -0.04, 0.0, -0.02, 0.02], "structure": {"cell_A": [[3.141, 0.0, 0.0], [0.0, 6.158, 0.0], [0.0, 0.0, 43.2]], "symbols": "Mn O Mn O Mn O Mn O Mn O Mn O Mn O Mn O Mn O Mn O Mn O Mn O Mn O Mn O Mn O Mn O Mn O Mn O Ti N Ti N Ti N Ti N Ti N Ti N Ti N Ti N Ti N Ti N Ti N Ti N", "substrate_atoms": 36, "positions_from_the_learned_potential_A": [[0.0, 5.66, 6.54], [1.57, 1.04, 6.54], [0.0, 2.58, 6.54], [1.57, 4.12, 6.54], [1.57, 1.1, 8.73], [0.0, 2.64, 8.73], [1.57, 4.18, 8.73], [0.0, 5.72, 8.73], [0.0, 2.7, 10.93], [1.57, 4.24, 10.93], [0.0, 5.78, 10.93], [1.57, 1.16, 10.93], [1.57, 4.3, 13.13], [0.0, 5.84, 13.13], [1.57, 1.23, 13.13], [0.0, 2.76, 13.13], [0.0, 5.91, 15.33], [1.57, 1.29, 15.33], [0.0, 2.83, 15.33], [1.57, 4.37, 15.33], [1.57, 1.35, 17.53], [0.0, 2.89, 17.53], [1.57, 4.43, 17.53], [0.0, 5.97, 17.53], [0.0, 2.95, 19.73], [1.57, 4.49, 19.73], [0.0, 6.03, 19.73], [1.57, 1.41, 19.73], [1.57, 4.56, 21.92], [0.0, 6.1, 21.92], [1.57, 1.48, 21.92], [0.0, 3.02, 21.92], [0.0, 0.0, 24.12], [1.57, 1.54, 24.12], [0.0, 3.08, 24.12], [1.57, 4.62, 24.12], [0.01, 3.07, 36.52], [1.58, 4.62, 36.66], [1.57, 4.61, 34.55], [0.01, 3.08, 34.57], [0.0, 3.08, 32.49], [1.58, 4.62, 32.47], [1.57, 4.62, 30.39], [0.0, 3.08, 30.41], [0.0, 3.07, 28.32], [1.57, 4.61, 28.31], [1.57, 4.62, 26.31], [0.0, 3.08, 26.22], [0.01, 6.15, 36.52], [1.58, 1.54, 36.66], [1.57, 1.54, 34.55], [0.01, 6.16, 34.57], [0.0, 6.16, 32.49], [1.58, 1.54, 32.47], [1.57, 1.53, 30.39], [0.0, 6.15, 30.41], [3.14, 0.0, 28.32], [1.57, 1.54, 28.31], [1.57, 1.54, 26.31], [0.0, 6.15, 26.22]], "relaxed_positions_A": [[0.0, 5.66, 6.54], [1.57, 1.04, 6.54], [0.0, 2.58, 6.54], [1.57, 4.12, 6.54], [1.57, 1.1, 8.73], [0.0, 2.64, 8.73], [1.57, 4.18, 8.73], [0.0, 5.72, 8.73], [0.0, 2.7, 10.93], [1.57, 4.24, 10.93], [0.0, 5.78, 10.93], [1.57, 1.16, 10.93], [1.57, 4.3, 13.13], [0.0, 5.84, 13.13], [1.57, 1.23, 13.13], [0.0, 2.76, 13.13], [0.0, 5.91, 15.33], [1.57, 1.29, 15.33], [0.0, 2.83, 15.33], [1.57, 4.37, 15.33], [1.57, 1.35, 17.53], [0.0, 2.89, 17.53], [1.57, 4.43, 17.53], [0.0, 5.97, 17.53], [-0.0, 2.95, 19.72], [1.57, 4.49, 19.73], [-0.0, 6.03, 19.72], [1.57, 1.41, 19.73], [1.57, 4.56, 21.92], [-0.0, 6.09, 21.92], [1.57, 1.48, 21.92], [-0.0, 3.01, 21.92], [0.0, 0.02, 24.12], [1.57, 1.54, 24.11], [0.0, 3.1, 24.12], [1.57, 4.62, 24.11], [0.0, 3.07, 36.52], [1.58, 4.61, 36.67], [1.57, 4.61, 34.55], [0.0, 3.07, 34.57], [-0.0, 3.08, 32.49], [1.57, 4.61, 32.47], [1.57, 4.62, 30.39], [0.0, 3.08, 30.42], [0.0, 3.07, 28.33], [1.57, 4.61, 28.32], [1.57, 4.61, 26.3], [0.0, 3.07, 26.23], [0.0, 6.15, 36.52], [1.58, 1.54, 36.67], [1.57, 1.53, 34.55], [0.0, 6.15, 34.57], [-0.0, 6.15, 32.49], [1.57, 1.54, 32.47], [1.57, 1.53, 30.39], [0.0, 6.15, 30.42], [3.14, -0.0, 28.33], [1.57, 1.54, 28.32], [1.57, 1.54, 26.3], [0.0, 6.15, 26.23]], "largest_force_eV_per_A": 0.018}, "run_times": ["structure search with the learned potential PET-MAD and D3 (60 atoms): 124 s on 16 vCPUs (AMD EPYC).", "r²SCAN+rVV10 potentials and edges of a bulk crystal in our DFT code (4 atoms): 5 s on 16 vCPUs (AMD EPYC).", "HSE06 band edges of a bulk crystal in our DFT code (4 atoms): 9 s on 16 vCPUs (AMD EPYC).", "r²SCAN+rVV10 relaxation of a slab in our DFT code, 3 runs (24 to 60 atoms): 27 to 240 s each on 16 vCPUs (AMD EPYC, Intel Xeon).", "r²SCAN+rVV10 single point of a slab in our DFT code, 3 runs (24 to 60 atoms): 16 to 182 s each on 16 vCPUs (AMD EPYC, Intel Xeon)."]}